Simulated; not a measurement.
{"film": "amorphous Ga–Zn oxide (Ga:Zn = 1:1)", "defect": "a doubly ionised oxygen vacancy", "series": "Oxygen vacancies in whole cells of amorphous In–Ga–Zn oxides, from film to film", "method": "Plane-wave PAW DFT in our DFT code, at the one k-point (¼, ¼, ¼) and at the film's own fixed lattice. r²SCAN found the structures, with the middle of a smooth cutoff at 330 eV in the searches and then at 540 eV. HSE06, DD-PBE0 and HISS are single points at those structures, at 510 eV. DD-PBE0 has 1/ε∞ = 0.306 of exact exchange, by the film's calculated ε∞, and HISS is a double range-separated hybrid. An even number of electrons was relaxed without spin, and then tested for a lower magnetic state in r²SCAN, but not in the hybrids. \"HSE06, relaxed\" has each structure converged again in HSE06. The search alone was at the k-point (½, ½, ½). A site is named by the metals about its O in the perfect film. A vacancy's site is the O's place that is left over when all O are matched to those by the least movement. The vacancy was relaxed at every O, and again with each near O halfway into it. Further starts came from a learned potential, which relaxed nine hard shakes at every O, and annealed the 16 lowest sites for 16 ps at up to 900 K. The neutral vacancy was relaxed at every O and about the lowest ionised forms, with metals drawn together, but had no anneal of its own, which may raise the level. A neutral form counts only if it keeps its electrons, though one that gives them to the conduction band may lie lower. A minimum or a hop wasn't kept if its atoms that move over 0.5 Å (16 or more, for a neutral form) form a chain across the cell, and so join their own images. A glass can relax for good when it's disturbed. So at low or limiting minima the defect was undone and the film relaxed, and any gain of over 0.05 eV was added back there, and at each minimum that is nearer to that film than to the first. That test can miss a gain, so a low site may still owe some of its depth to one. It can also find a gain that a form hadn't taken, which puts that form too high. A vacancy's O was put back in its own place and in other holes, 24 of them for the lowest sites. Hops between those minima were then tried in rounds, the likeliest to carry the flow first, by nudged elastic bands, and each saddle was converged and relaxed down both sides. It gets the lesser of their gains, and lies no lower than either. A converged elastic band also joins its own ends, at its top, and a low one that failed to was run longer, with twice the images. A band can step over a narrow saddle or a gain, or pass through a minimum or a hop that spans the cell, and so may join its ends too low. A minimum's chain across the cell was counted from the first film. But once the search had ended, up to two refused minima of charge +2 were tested further, if they lay over 0.05 eV under the lowest and had no chain as counted from a film that had relaxed for good. Each was kept if it stayed that low after more tests for a gain, and also after allowing for its change against plain vacancies in a cell four times as large. A gain that those tests found was also added back at any kept minimum that is nearer to its film than to every earlier one. The long-range barrier is the top of the lowest way that was found from a site to its own periodic image, over the cell's lowest site, without the zero-point energy. The diffusivity D is that of one defect in equilibrium on the whole periodic network, as the mean of three axes. The search aims at the lowest way in any direction, so D is often that of one channel, which repeats from cell to cell. Rates are from harmonic transition-state theory with quantum modes and no thermal expansion, times Skodje and Truhlar's tunnelling factor for a parabolic barrier. A prefactor is one saddle's rate divided by exp(−barrier/kT), so it includes the zero-point energy, which the barrier leaves out. Every method's rate has r²SCAN's prefactor, in which any other mode within 15 cm⁻¹ of zero counts as 15. The modes are the whole cell's, at the search's settings. A site's share of the time includes its vibrations' free energy, and a rate from the lowest site counts only for that site's share. Only the sites and saddles that matter most were converged at 540 eV, and have their own hybrids and modes. The rest keep the search's energies, moved as those moved on average, though a hybrid can reorder them by a few tenths of an eV. A linear fit of ours, of the hybrids' energies to interatomic distances, then picked any further minima of charge +2 that a hybrid might put under the lowest, and up to three of those were converged too. One was passed over if it lay in another relaxed film, or if its own or a neighbour's undoing showed a gain in r²SCAN, or by that fit one of over half its depth in a hybrid. No value is the fit's. It also picked saddles to converge, where their assumed heights made a hybrid's way across seem too low or too high. A step's free energy is never taken as lower than that of either end. Where unconverged minima more than halved D in that way, the weightiest were converged too. A missed hop would make D too low, and a missed deeper site too high. A real film also has rarer and deeper sites than one cell, and other defects that trap, so fewer defects should move more slowly there. A formation energy has the Fermi level at the same method's conduction edge, with the atoms at rest, counts O from ½O₂ and H from ½H₂, and has Kumagai and Oba's correction for a charge's images, as the mean over the cell's converged structures at that charge. The level is the Fermi level at which the lowest forms that were found at the two charges tie, wherever they lie in the cell. It's counted from that edge, so one in the gap is negative. D is the vacancy's, as the net flow of O that it carries, and not a tracer's. D at the edge is for the Fermi level at the conduction edge, if the ionised vacancy freely becomes the cell's lowest neutral one, which is assumed not to move. That one's hops would raise it, and a lower neutral form would lower it. It leaves out the charge +1, and the change in vibrations between those two. In, Ga and Zn count as bonded to O within 2.65, 2.35 and 2.5 Å, and to H within 2.45, 2.2 and 2.25. A bond to O is broken or made if it passes that by 0.15 Å on both sides.", "film's_making": "The film is modelled by 8 cubic, periodic and stoichiometric cells of 162 atoms, with no surface and no hydrogen of their own. A learned potential cooled each from a melt, at 10 K/ps from 1,900 to 700 K, at no pressure. r²SCAN relaxed the cells to zero pressure, though a cube keeps a shear stress of about 1 GPa, and aged them: it put a vacancy (neutral, and +2) or a proton at each O, or a hydride beside each metal atom, relaxed, undid that and relaxed again, and kept any form that was over 0.04 eV lower with no O–O or metal–metal bond. A wider search can still find lower ones. A sputtered or ALD film isn't made so, and its structure may differ.", "known_errors": "An ionised vacancy's change fills much of so small a cell, so one cell's figures are rough. In six cells of different compositions, r²SCAN's search went on with more starts at every O, about 65% more hops and a longer anneal at 1,000 K. That found a lower way across in three, by 0.10 to 0.32 eV, and moved the barrier by 0.13 eV (root mean square; 9%) and D at 300 °C by 0.9 of a decade. In 12 cells the lowest site and the two weightiest saddles were converged again in a cell eight times as large, in r²SCAN at the lower cutoff and with no new search. The heights of 19 saddles moved by 0.27 eV (root mean square; 19% of the mean barrier), and by up to 0.8, while 5 didn't converge. None of those cells was of lowered density. A minimum that is nearer to several relaxed films than to the first takes the greatest of their gains, which may be too much. At the search's own sites every method takes r²SCAN's gain, which the lowest has in about a third of the cells. Some of a site's depth in a hybrid may be a gain of the film's that r²SCAN lacks. The remaining tests were of single hops in such films. At the full cutoff and with opposite finite differences, 12 hops' r²SCAN prefactors moved by 0.08 of a decade (root mean square; 20%), but the harmonic approximation itself wasn't tested. At the same structures, 31 r²SCAN barriers differed in VASP by 0.05 eV (root mean square; 6%). Against the RPA at the same structures, 36 barriers of defects with H were on average 12% lower in r²SCAN, and 7 to 8% in HSE06 and DD-PBE0, while HISS's scattered by 12%. For 24 of bare vacancies, the root mean square difference was 5% in HSE06 and DD-PBE0, 10% in r²SCAN and 14% in HISS.", "lab_check": "We found no measured barrier or rate that is known to be this defect's, so these values are unchecked. Models of films' anneals and transistors' drift that were built on like calculations have missed their tests against measurements.", "cell": {"name": "cell 1", "atoms": "Ga36 Zn36 O90", "side_Å": 12.61, "film's_density_g/cm³": 5.17, "defects_per_cm³": "5e+20"}, "search": "710 relaxations and 630 tried hops gave 551 minima and 293 saddles that were kept. Of those, 7 sites and 9 tops were converged at 540 eV and kept, which in r²SCAN at 300 °C have 99% of the defect's time and 77% of the resistance. The main ones are given.", "lowest_sites": [{"site": "O 88 (Ga2Zn)", "film's_change": {"furthest_move": "O by 1.36 Å", "move_over_0.5_Å": "4 O, 2 Ga and 4 Zn", "bonds_broken": "1 Ga–O and 3 Zn–O", "bonds_made": "2 Ga–O and 5 Zn–O"}, "over_the_lowest_eV": {"r²SCAN": 0.0, "HSE06": 0.0, "DD-PBE0": 0.0, "HISS": 0.0, "HSE06, relaxed": 0.0}, "share_of_the_defect's_time_in_r²SCAN": {"100 °C": "32%", "400 °C": "20%"}}, {"site": "O 88 (Ga2Zn)", "film's_change": {"furthest_move": "O by 1.35 Å", "move_over_0.5_Å": "4 O, 2 Ga and 4 Zn", "bonds_broken": "1 Ga–O and 3 Zn–O", "bonds_made": "2 Ga–O and 4 Zn–O"}, "over_the_lowest_eV": {"r²SCAN": 0.04, "HSE06": 0.06, "DD-PBE0": 0.08, "HISS": 0.11, "HSE06, relaxed": 0.0}, "share_of_the_defect's_time_in_r²SCAN": {"100 °C": "57%", "400 °C": "57%"}, "notes": ["Converging it again in HSE06 moved an atom by 0.4 Å, to the same structure as another site, so the two count once in relaxed HSE06."]}], "lowest_way_across_in_r²SCAN": {"steps": 9, "sites": "O 144 (Ga2Zn2), O 108 (GaZn3), O 131 (Ga2Zn2), O 88 (Ga2Zn), O 116 (GaZn3), O 144 (Ga2Zn2)"}, "limiting_steps": [{"step": "O moves into the vacancy", "top": "a saddle", "sites": ["GaZn2", "Ga2Zn"], "O_moves_Å": 1.59, "film's_change": {"furthest_move": "O by 1.59 Å", "move_over_0.5_Å": "5 O and 1 Zn", "bonds_broken": "1 Ga–O and 3 Zn–O", "bonds_made": "4 Zn–O"}, "moving_O's_metals": "Ga at 1.81 Å (4 O), Zn at 1.95 Å (4 O)", "atoms_within_3.5_Å_of_the_moving_O_xyz": "O 0.00 0.00 0.00; Ga 0.12 0.62 -1.70; Zn -1.32 0.75 1.23; Zn -2.05 -1.44 -0.29; Zn 2.14 1.54 0.02; O 0.66 2.39 -1.15; O -0.94 -1.97 -1.80; O -0.82 -0.50 2.71; Ga 0.97 -0.28 2.83; O 1.48 -0.10 -2.72; O -1.33 2.66 1.22; O -3.20 0.14 1.00; O 2.01 -1.67 2.20; O -1.11 0.90 -3.10; O -1.80 -2.70 1.19", "imaginary_wavenumber_cm⁻¹": 168, "over_the_lowest_site_eV": {"r²SCAN": 1.97, "HSE06": 2.2, "DD-PBE0": 2.36, "HISS": 2.71, "HSE06, relaxed": 2.2}, "prefactor_from_r²SCAN's_lowest_site_THz": {"100 °C": 44000.0, "200 °C": 23000.0, "300 °C": 16000.0, "400 °C": 13000.0}, "share_of_the_network's_resistance_in_r²SCAN": {"100 °C": "37%", "400 °C": "6%"}}, {"step": "O moves into the vacancy", "top": "a saddle", "sites": ["Ga2Zn", "Ga2Zn"], "O_moves_Å": 1.62, "film's_change": {"furthest_move": "O by 1.62 Å", "move_over_0.5_Å": "2 O and 1 Zn", "bonds_broken": "1 Zn–O", "bonds_made": "1 Ga–O and 3 Zn–O"}, "moving_O's_metals": "Ga at 1.79 Å (4 O), Ga at 1.80 Å (4 O)", "atoms_within_3.5_Å_of_the_moving_O_xyz": "O 0.00 0.00 0.00; Ga -1.24 0.97 0.83; Ga 0.70 -0.98 -1.34; O 1.77 0.05 -2.43; O -3.00 0.62 0.59; O -1.12 0.96 2.76; O 1.95 -2.35 -0.87; O -0.31 -2.15 -2.32; Zn -0.64 -2.76 1.48; O 2.58 1.96 -0.23; O -1.17 2.88 0.99; Zn 0.22 2.78 -1.75; O 2.05 0.38 2.67", "imaginary_wavenumber_cm⁻¹": 95, "over_the_lowest_site_eV": {"r²SCAN": 1.93, "HSE06": 2.06, "DD-PBE0": 2.17, "HISS": 2.34, "HSE06, relaxed": 2.06}, "prefactor_from_r²SCAN's_lowest_site_THz": {"100 °C": 2900.0, "200 °C": 2100.0, "300 °C": 1700.0, "400 °C": 1600.0}, "share_of_the_network's_resistance_in_r²SCAN": {"100 °C": "15%", "400 °C": "26%"}}, {"step": "the film rearranges about the defect", "top": "a saddle", "sites": ["Ga2Zn"], "O_moves_Å": 0.7, "film's_change": {"furthest_move": "Ga by 1.47 Å", "move_over_0.5_Å": "2 Ga, 1 O and 2 Zn", "bonds_broken": "2 Ga–O and 1 Zn–O", "bonds_made": "2 Ga–O"}, "moving_O's_metals": "Ga at 1.78 Å (4 O), Zn at 1.88 Å (4 O)", "atoms_within_3.5_Å_of_the_moving_O_xyz": "O 0.00 0.00 0.00; Ga 1.32 1.01 -0.63; Zn 0.17 -0.63 1.76; Ga -2.40 -0.56 -0.79; O 1.10 0.93 -2.45; O -2.36 -1.56 0.71; O -2.85 1.12 -0.42; O 1.16 2.90 -0.27; O -1.38 -0.05 2.83; Zn -0.50 0.06 -3.14; O 0.73 -2.53 1.82; O 3.12 0.72 -0.19; O -1.81 -1.19 -2.39; O 1.99 -0.17 2.76; Zn 0.87 -3.35 -0.09", "imaginary_wavenumber_cm⁻¹": 105, "over_the_lowest_site_eV": {"r²SCAN": 1.82, "HSE06": 2.01, "DD-PBE0": 2.2, "HISS": 2.57, "HSE06, relaxed": 2.02}, "prefactor_from_r²SCAN's_lowest_site_THz": {"100 °C": 3200.0, "200 °C": 1600.0, "300 °C": 1100.0, "400 °C": 880.0}, "share_of_the_network's_resistance_in_r²SCAN": {"100 °C": "12%", "400 °C": "21%"}}, {"step": "O moves into the vacancy", "top": "a saddle", "sites": ["GaZn3", "Ga2Zn2"], "O_moves_Å": 1.77, "film's_change": {"furthest_move": "O by 1.77 Å", "move_over_0.5_Å": "5 O and 1 Ga", "bonds_broken": "1 Ga–O and 1 Zn–O", "bonds_made": "2 Ga–O and 2 Zn–O"}, "moving_O's_metals": "Zn at 1.83 Å (4 O), Ga at 1.83 Å (4 O), Zn at 2.40 Å (5 O)", "atoms_within_3.5_Å_of_the_moving_O_xyz": "O 0.00 0.00 0.00; Zn 1.20 1.16 0.75; Ga -1.55 -0.91 -0.36; Zn -1.40 1.89 -0.51; Ga 1.58 -1.78 0.57; O 1.63 -0.43 2.08; O -1.06 -1.60 -1.99; O -2.79 0.37 -0.11; O 2.63 1.21 -0.65; O 2.21 -1.79 -1.10; O -1.92 -2.22 0.91; O -1.06 1.71 -2.44; Zn 2.37 -0.07 -2.13; Zn -0.51 -0.01 -3.17; O -1.59 0.34 2.84; Zn 0.35 0.47 3.32", "imaginary_wavenumber_cm⁻¹": 190, "over_the_lowest_site_eV": {"r²SCAN": 1.77, "HSE06": 1.86, "DD-PBE0": 1.89, "HISS": 2.0, "HSE06, relaxed": 1.87}, "prefactor_from_r²SCAN's_lowest_site_THz": {"100 °C": 7.0, "200 °C": 7.1, "300 °C": 7.1, "400 °C": 7.2}, "share_of_the_network's_resistance_in_r²SCAN": {"100 °C": "5%", "400 °C": "2%"}, "sets_the_barrier_in": ["r²SCAN", "HSE06", "DD-PBE0", "HSE06, relaxed"]}, {"step": "the film rearranges about the defect", "top": "a saddle", "sites": ["Ga3Zn"], "O_moves_Å": 0.93, "film's_change": {"furthest_move": "Ga by 0.98 Å", "move_over_0.5_Å": "1 Ga and 2 O", "bonds_broken": "1 Ga–O and 2 Zn–O", "bonds_made": "1 Ga–O"}, "moving_O's_metals": "Zn at 1.99 Å (4 O), Zn at 2.02 Å (4 O), Zn at 2.08 Å (4 O), Zn at 2.22 Å (4 O)", "atoms_within_3.5_Å_of_the_moving_O_xyz": "O 0.00 0.00 0.00; Zn -1.44 0.92 -1.03; Zn 0.16 0.98 1.75; Zn 0.76 -1.41 -1.33; Zn 1.44 1.32 -1.05; Ga 1.18 -1.82 1.61; O 1.47 2.16 0.72; O 1.49 0.00 -2.38; O 2.02 -2.02 0.06; O -1.67 1.56 1.97; O -3.00 -0.04 -0.30; Ga -2.94 0.32 1.47; O -0.29 -2.51 2.40; O -1.73 0.70 -2.96", "imaginary_wavenumber_cm⁻¹": 53, "over_the_lowest_site_eV": {"r²SCAN": 1.57, "HSE06": 1.72, "DD-PBE0": 1.83, "HISS": 2.04, "HSE06, relaxed": 1.71}, "prefactor_from_r²SCAN's_lowest_site_THz": {"100 °C": 23.0, "300 °C": 16.0, "400 °C": 14.0}, "share_of_the_network's_resistance_in_r²SCAN": {"100 °C": "0%", "400 °C": "0%"}, "sets_the_barrier_in": ["HISS"]}], "long-range_barrier_eV": {"r²SCAN": 1.77, "HSE06": 1.86, "DD-PBE0": 1.89, "HISS": 2.04, "HSE06, relaxed": 1.87}, "its_range_across_methods": {"eV": 0.26, "percent_of_their_mean": 14}, "that_barrier_plus_the_lowest_site's_formation_energy_eV": {"r²SCAN": 4.54, "HSE06": 4.84, "DD-PBE0": 5.88, "HISS": 5.75, "HSE06, relaxed": 4.87}, "plainly_relaxed_vacancies_over_the_lowest_site_in_r²SCAN_eV": {"least": 0.15, "median": 1.98}, "level_(+2/0)_between_the_lowest_forms,_from_the_conduction_edge_eV": {"r²SCAN": 0.17, "HSE06": -0.05, "DD-PBE0": -0.52, "HISS": -0.28, "HSE06, relaxed": -0.06}, "diffusivity": {"100 °C": {"log10_of_D_in_cm²/s": {"r²SCAN": -24.6, "HSE06": -26.7, "HISS": -28.7, "HSE06, relaxed": -26.4}, "range_in_decades": 4.1, "log10_of_D_at_the_edge": {"r²SCAN": -24.6, "HSE06": -27.7, "DD-PBE0": -41.0, "HISS": -36.2, "HSE06, relaxed": -28.1}}, "200 °C": {"log10_of_D_in_cm²/s": {"r²SCAN": -19.4, "HSE06": -21.2, "DD-PBE0": -21.8, "HISS": -23.0, "HSE06, relaxed": -20.9}, "range_in_decades": 3.6, "log10_of_D_at_the_edge": {"r²SCAN": -19.4, "HSE06": -21.8, "DD-PBE0": -32.6, "HISS": -28.8, "HSE06, relaxed": -22.2}}, "300 °C": {"log10_of_D_in_cm²/s": {"r²SCAN": -16.1, "HSE06": -17.5, "DD-PBE0": -18.3, "HISS": -19.3, "HSE06, relaxed": -17.2}, "range_in_decades": 3.2, "log10_of_D_at_the_edge": {"r²SCAN": -16.1}}, "400 °C": {"log10_of_D_in_cm²/s": {"r²SCAN": -13.8, "HSE06": -15.0, "DD-PBE0": -15.7, "HISS": -16.7, "HSE06, relaxed": -14.7}, "range_in_decades": 2.9, "log10_of_D_at_the_edge": {"r²SCAN": -13.8, "HSE06": -15.4, "DD-PBE0": -23.1, "HISS": -20.6, "HSE06, relaxed": -15.5}}}, "Arrhenius_fit_of_D": {"activation_energy_eV": {"r²SCAN": 1.79, "HSE06": 1.94, "DD-PBE0": 1.89, "HISS": 1.99, "HSE06, relaxed": 1.96}, "log10_of_D0_in_cm²/s": {"r²SCAN": -0.3, "HSE06": -0.5, "DD-PBE0": -1.6, "HISS": -1.8, "HSE06, relaxed": 0.0}}, "notes": ["The defect was undone at 35 minima of charge +2, and gains of up to 0.12 eV were added back at 16 of all 551."], "run_times": ["rough r²SCAN relaxations of a search, in our DFT code, 101 runs (162 atoms): 36 to 1,577 s each on 4 vCPUs (AMD EPYC, Intel Xeon).", "rough r²SCAN searches for saddles, from guesses or nudged elastic bands, with their descents, in our DFT code, 495 runs (161 atoms): 78 to 5,330 s each on 4 vCPUs (AMD EPYC, Intel Xeon).", "rough r²SCAN nudged elastic bands with twice the images, and their saddles and descents, in our DFT code, 6 runs (161 atoms): 771 to 2,061 s each on 8 vCPUs (AMD EPYC, Intel Xeon).", "rough r²SCAN searches for saddles, from guesses or nudged elastic bands, with their descents, in our DFT code, 132 runs (161 atoms): 77 to 2,532 s each on 8 vCPUs (AMD EPYC, Intel Xeon).", "rough r²SCAN relaxations of a search, in our DFT code, 15 runs (162 atoms): 32 to 1,023 s each on 8 vCPUs (AMD EPYC, Intel Xeon).", "rough r²SCAN searches for saddles, from guesses or nudged elastic bands, with their descents, in our DFT code, 3 runs (161 atoms): 26 to 63 s each on one H100.", "rough r²SCAN relaxations of a search, in our DFT code, 9 runs (162 atoms): 10 to 31 s each on one H100.", "r²SCAN relaxation and single point, in our DFT code, 7 runs (161 atoms): 11 to 16 s each on one H100.", "single points in HSE06, DD-PBE0, HISS, with the search for lower states, in our DFT code, 16 runs (161 atoms): 35 to 57 s each on one H100.", "HSE06 relaxation and single point, in our DFT code, 7 runs (161 atoms): 19 to 28 s each on one H100.", "the whole cell's rough r²SCAN force constants, by finite differences, in our DFT code, 16 runs (161 atoms): 95 to 163 s each on one H100.", "r²SCAN saddle search and single point, in our DFT code, 7 runs (161 atoms): 13 to 19 s each on one H100.", "HSE06 saddle search and single point, in our DFT code, 9 runs (161 atoms): 22 to 41 s each on one H100.", "the molecule O₂ in each method, in our DFT code (2 atoms): 79 s on one H200.", "r²SCAN saddle search and single point, in our DFT code, 2 runs (161 atoms): 172 to 349 s each on 8 vCPUs (AMD EPYC, Intel Xeon)."]}